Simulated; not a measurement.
{"material": "C2/c Y₂GeO₅(10-1) on Fm-3m KBr(100)", "family": "junctions of semiconductors and insulators", "design": {"substrate": "KBr", "film": "Y2GeO5", "fit": 1}, "method": "One abrupt interface between two stoichiometric slabs in vacuum, at 0 K, with the film strained to the substrate. Indices are on the axes of each space group's standard setting. Each crystal was relaxed beforehand in r²SCAN+rVV10 in VASP. The learned potential PET-MAD ranked its faces and endings, and with D3 chose the arrangement, and but for magnetic metals and some other magnets set the film's thinning and inner displacements and each slab's far face, which DFT holds as they are. r²SCAN+rVV10 in our DFT code (PAW, 480 eV, dipole correction) relaxed up to 6 Å on each side of the interface, and the same atoms of each slab alone, for up to three pairs of endings. The values are those of the pair with the highest work of separation less the cost of its two cuts, which is the potential's less what the bare slabs gain in DFT. Band edges are those of the unstrained bulk crystals in HSE06, plus any spin–orbit shift from r²SCAN in VASP, lined up by the atoms' potentials in each slab's middle, and followed to the interface along any field there.", "check_against_measurements": {"summary": "The valence offsets were compared with published measurements on 103 pairs, whatever face was measured, and the conduction offsets on 40, many of them derived from measured gaps. They were 0.91 and 0.93 eV off (root mean square). Half of the valence offsets were within 0.38 eV, but 19 missed by over 1 eV, and the worst by 3.9 eV. Sorted afterwards, those with a face that is said to be made neutral by a partly filled plane, or with a warning of a field, did no better than predicting no change, and those with a gap of over 6 eV were about 1.2 eV off. The work and the dipole are unchecked. About a fifth of the library was added after this comparison: most of its magnets, ordered alloys and semimetals, every crystal of over 24 atoms, and those with Pr, Nd or a noble gas.", "properties": {"valence offset": {"bar": "missed, with a mean error in a change of 0.92 eV, against a bar of 0.35 and 1.76 for predicting no change", "least_change_taken_as_resolved": "0.95 eV"}, "conduction offset": {"bar": "missed, with a mean error in a change of 0.70 eV, against a bar of 0.35 and 1.42 for predicting no change", "least_change_taken_as_resolved": "0.95 eV"}}}, "known_limit": "Our DFT code often warns that a k-mesh, which is shifted off Γ, lacks the crystal's symmetry. For 107 bulk crystals with that warning, the HSE06 gaps were within 0.1 eV of VASP's. Its effect on the slabs is untested.", "warnings": ["Only those faces of Y₂GeO₅ that have small cells were tried, so it may have one of lower energy.", "Nothing tests how far the two crystals would react in time, or whether this interface could be grown. Other faces, endings or oxygen contents can give very different values."], "substrate": {"formula": "KBr", "space_group": "Fm-3m", "lattice_lengths_A": [6.545, 6.545, 6.545], "face": "(100)", "cells_in_the_ending": 1, "outer_planes_before_relaxing": "KBr, KBr at 3.3 Å", "on_the_relaxed_bare_face": "each element's outermost atom lies at a depth of 0.0 Å for Br and 0.0 Å for K", "hse06_gap_eV": 5.52, "r2scan_rvv10_gap_without_spin_orbit_coupling_eV": 5.05, "spin_orbit_coupling_included": true, "bare_ionisation_energy_eV": 6.5, "bare_electron_affinity_eV": 0.98}, "film": {"formula": "Y2GeO5", "space_group": "C2/c", "lattice_lengths_A": [14.874, 6.804, 10.409], "face": "(10-1)", "cells_in_the_ending": 1, "outer_planes_before_relaxing": "O₂, Y₂O₂ at 0.4 Å, Ge₂O₂ at 1.0 Å, Y₂O₂ at 1.9 Å", "on_the_relaxed_bare_face": "each element's outermost atom lies at a depth of 0.0 Å for O, 0.9 Å for Y and 1.0 Å for Ge", "note": "The lattice lengths are the unstrained crystal's, and the bare levels the strained film's.", "hse06_gap_eV": 5.86, "r2scan_rvv10_gap_without_spin_orbit_coupling_eV": 4.73, "spin_orbit_coupling_included": true, "bare_ionisation_energy_eV": 7.85, "bare_electron_affinity_eV": 1.99}, "fit": "1 cell of Y₂GeO₅(10-1) on 4 of KBr(100), with [010] along [001], in 85.7 Å² and 176 atoms; the film is strained by +1.6% and −3.8% in the plane and +0.5% along its normal", "values": {"valence_offset_eV": -0.09, "conduction_offset_eV": 0.26, "work_of_separation_J_per_m2": 0.73, "shortest_distance_across_A": 2.55, "interface_dipole_eV": 1.26, "alignment": "between types I and II, as the two valence edges are nearly level"}, "standard_errors": {}, "definitions": {"valence_offset_eV": "The film's valence edge less the substrate's.", "conduction_offset_eV": "The film's conduction edge less the substrate's.", "work_of_separation_J_per_m2": "The energy to part the interface into two relaxed slabs, with the film still strained.", "shortest_distance_across_A": "The shortest distance between an atom of the substrate and one of the film.", "interface_dipole_eV": "How far joining raises the film's levels against the substrate's, from where a common vacuum level puts them."}, "search": ["the learned potential PET-MAD, with D3's dispersion, relaxed 32 placings, and has a work of separation of 0.73 J/m² for this one", "KBr ends, before relaxing and in one cell of its face, in KBr, KBr at 3.3 Å", "Y₂GeO₅ ends, before relaxing and in one cell of its face, in O₂, Y₂O₂ at 0.4 Å, Ge₂O₂ at 1.0 Å, Y₂O₂ at 1.9 Å"], "other_endings": [], "bonding": "shortest distance across 2.55 Å (O–K, the film's atom first); contacts within 1.17 times their covalent radii and 0.7 Å of both atoms' shortest: O–K 7.0 per nm² at 2.55–2.77 Å, Y–Br 4.7 per nm² at 2.92–3.37 Å", "structure": {"cell_A": [[4.628, 4.628, 0.0], [-9.256, 9.256, 0.0], [0.0, 0.0, 51.2]], "symbols": "K Br K Br K Br K Br K Br K Br K Br K Br K Br K Br K Br K Br K Br K Br K Br K Br K Br K Br K Br K Br K Br K Br K Br K Br O O O O Y Y O O Ge Ge Y Y O O O O O O O O Y Y Ge Ge O O Y Y O O O O O O O O Y Y O O Ge Ge Y Y O O O O O O O O Y Y Ge Ge O O Y Y O O O O O O O O Y Y O O Ge Ge Y Y O O O O O O O O Y Y Ge Ge O O Y Y O O O O O O O O Y Y O O Ge Ge Y Y O O O O O O O O Y Y Ge Ge O O Y Y O O O O", "substrate_atoms": 48, "positions_from_the_learned_potential_A": [[-2.31, 6.94, 6.53], [-4.63, 9.25, 6.51], [-4.62, 4.64, 9.78], [-2.32, 6.94, 9.79], [-2.31, 6.94, 13.06], [-0.0, 4.63, 13.06], [-4.63, 4.63, 16.34], [-2.31, 6.94, 16.34], [-2.3, 6.98, 19.51], [-4.56, 9.34, 19.53], [-4.57, 4.73, 23.36], [-2.25, 7.06, 22.66], [-6.94, 6.94, 6.53], [-4.63, 13.88, 6.51], [-4.62, 9.26, 9.78], [-2.32, 11.57, 9.79], [-2.31, 11.57, 13.06], [-0.0, 9.26, 13.06], [-4.63, 9.26, 16.34], [-2.31, 11.57, 16.34], [-6.86, 7.04, 19.75], [4.6, 4.61, 19.75], [-4.38, 9.6, 22.68], [-6.63, 7.32, 23.39], [-6.94, 11.57, 6.53], [-0.0, 4.63, 6.51], [-9.24, 9.26, 9.78], [2.31, 2.31, 9.79], [2.31, 2.31, 13.06], [-4.63, 9.26, 13.06], [0.0, 0.0, 16.34], [-6.94, 11.57, 16.34], [2.28, 2.31, 19.51], [-0.08, 4.57, 19.53], [4.54, 4.58, 23.37], [2.21, 2.26, 22.67], [-2.31, 2.31, 6.53], [-0.0, 9.25, 6.51], [0.01, 4.64, 9.78], [2.31, 6.94, 9.79], [2.31, 6.94, 13.06], [4.63, 4.63, 13.06], [0.0, 4.63, 16.34], [2.31, 6.94, 16.34], [2.22, 6.87, 19.76], [-4.6, 4.67, 19.75], [-0.33, 4.4, 22.68], [1.95, 6.64, 23.39], [4.38, 4.63, 44.69], [-4.6, 4.9, 44.68], [-3.9, 10.9, 44.49], [-1.61, 3.93, 44.49], [2.99, 6.21, 44.1], [-6.17, 6.3, 44.1], [-4.87, 7.97, 43.85], [1.32, 4.91, 43.86], [-4.34, 12.48, 43.84], [-3.19, 4.37, 43.83], [-0.49, 5.94, 43.08], [-5.91, 9.78, 43.08], [-7.43, 8.11, 42.97], [1.18, 7.47, 42.96], [-2.69, 5.51, 42.57], [-5.47, 11.97, 42.57], [-1.64, 7.99, 42.52], [1.29, 1.68, 42.53], [3.24, 5.59, 41.98], [-5.56, 6.06, 41.97], [-3.75, 7.41, 42.02], [1.88, 3.78, 42.03], [0.17, 1.32, 41.23], [-1.29, 9.12, 41.23], [0.46, 5.49, 41.2], [-5.46, 8.83, 41.2], [-7.3, 7.41, 40.74], [1.87, 7.33, 40.74], [-0.4, 2.86, 40.6], [-2.84, 9.68, 40.61], [-8.45, 9.39, 40.16], [-0.1, 8.49, 40.15], [-3.44, 7.19, 39.74], [2.09, 3.47, 39.76], [-2.18, 4.52, 39.43], [-4.47, 11.48, 39.4], [-4.59, 9.17, 39.21], [0.11, 4.61, 39.21], [1.46, 6.45, 38.75], [-6.42, 7.81, 38.75], [-2.76, 6.0, 38.7], [-5.99, 12.03, 38.7], [-8.12, 9.16, 37.93], [0.1, 8.14, 37.92], [-1.27, 6.4, 37.85], [-6.39, 10.55, 37.85], [3.67, 3.89, 37.41], [-3.87, 5.6, 37.4], [-0.08, 1.82, 37.4], [-1.79, 9.36, 37.4], [-4.4, 8.57, 36.96], [0.73, 4.42, 36.96], [2.46, 5.8, 36.88], [-5.76, 6.82, 36.88], [-2.91, 8.97, 36.11], [0.32, 2.93, 36.11], [-7.13, 8.52, 36.06], [0.75, 7.15, 36.06], [-1.08, 5.79, 35.6], [-5.78, 10.36, 35.6], [-3.49, 10.44, 35.38], [-1.2, 3.48, 35.41], [-2.23, 7.79, 35.05], [1.5, 2.28, 35.04], [2.77, 5.6, 34.63], [-5.6, 6.48, 34.64], [-5.23, 12.2, 34.3], [-2.89, 5.28, 34.27], [1.62, 7.6, 34.08], [-7.57, 7.66, 34.08], [-6.22, 9.5, 33.62], [-0.21, 6.24, 33.62], [3.44, 4.43, 33.57], [-4.41, 5.83, 33.57], [-1.92, 7.59, 32.8], [1.68, 1.94, 32.79], [-8.95, 9.45, 32.72], [-0.19, 8.97, 32.72], [-4.01, 6.94, 32.28], [2.33, 4.03, 32.27], [-3.13, 9.51, 32.27], [-0.21, 3.16, 32.27], [1.81, 6.99, 31.83], [-6.96, 7.47, 31.83], [-5.22, 8.85, 31.75], [0.44, 5.25, 31.75], [-1.33, 2.76, 30.98], [-2.73, 10.61, 30.98], [-0.92, 6.94, 30.93], [-6.93, 10.2, 30.93], [-8.76, 8.84, 30.47], [0.43, 8.79, 30.47], [-1.89, 4.3, 30.34], [-4.28, 11.16, 30.35], [-0.66, 1.57, 29.93], [-1.55, 9.93, 29.92], [-4.91, 8.64, 29.51], [0.64, 4.93, 29.51], [-3.71, 5.9, 29.04], [3.37, 3.72, 29.04], [-6.06, 10.62, 28.97], [-1.34, 6.09, 28.97], [0.1, 7.9, 28.46], [-7.88, 9.18, 28.46], [-4.23, 7.47, 28.44], [1.8, 4.25, 28.44], [-0.34, 1.28, 27.67], [-1.26, 9.62, 27.66], [-2.66, 7.85, 27.74], [1.42, 2.68, 27.74], [2.17, 5.3, 27.08], [-5.29, 7.1, 27.08], [-1.48, 3.22, 27.25], [-3.2, 10.75, 27.25], [-5.9, 9.97, 26.75], [-0.7, 5.92, 26.76], [1.03, 7.35, 26.54], [-7.34, 8.24, 26.53], [-4.33, 10.28, 26.0], [-1.01, 4.35, 26.0], [-8.47, 10.04, 25.8], [-0.76, 8.49, 25.79], [-2.46, 7.22, 25.57], [2.06, 2.48, 25.57], [-4.79, 11.86, 25.31], [-2.58, 4.8, 25.32], [-3.77, 8.94, 25.08], [0.33, 3.79, 25.08]], "relaxed_positions_A": [[-2.31, 6.94, 6.53], [-4.63, 9.25, 6.51], [-4.62, 4.64, 9.78], [-2.32, 6.94, 9.79], [-2.31, 6.94, 13.06], [0.0, 4.63, 13.06], [-4.63, 4.63, 16.34], [-2.31, 6.94, 16.34], [-2.3, 6.98, 19.51], [-4.56, 9.35, 19.52], [-4.56, 4.72, 23.38], [-2.23, 7.05, 22.66], [-6.94, 6.94, 6.53], [-4.63, 13.88, 6.51], [-4.62, 9.26, 9.78], [-2.32, 11.57, 9.79], [-2.31, 11.57, 13.06], [0.0, 9.26, 13.06], [-4.63, 9.26, 16.34], [-2.31, 11.57, 16.34], [-6.85, 7.05, 19.76], [4.6, 4.61, 19.73], [-4.37, 9.6, 22.69], [-6.62, 7.32, 23.4], [-6.94, 11.57, 6.53], [0.0, 4.63, 6.51], [-9.24, 9.26, 9.78], [2.31, 2.31, 9.79], [2.31, 2.31, 13.06], [-4.63, 9.26, 13.06], [0.0, 0.0, 16.34], [-6.94, 11.57, 16.34], [2.29, 2.31, 19.51], [-0.08, 4.56, 19.52], [4.55, 4.57, 23.38], [2.22, 2.25, 22.66], [-2.31, 2.31, 6.53], [0.0, 9.25, 6.51], [0.01, 4.64, 9.78], [2.31, 6.94, 9.79], [2.31, 6.94, 13.06], [4.63, 4.63, 13.06], [0.0, 4.63, 16.34], [2.31, 6.94, 16.34], [2.22, 6.86, 19.76], [-4.61, 4.66, 19.74], [-0.33, 4.38, 22.69], [1.95, 6.64, 23.4], [4.38, 4.63, 44.68], [-4.6, 4.91, 44.68], [-3.91, 10.9, 44.49], [-1.62, 3.93, 44.48], [2.98, 6.21, 44.09], [-6.18, 6.31, 44.09], [-4.88, 7.97, 43.85], [1.32, 4.91, 43.85], [-4.35, 12.49, 43.83], [-3.2, 4.38, 43.83], [-0.5, 5.94, 43.08], [-5.91, 9.78, 43.08], [-7.44, 8.12, 42.97], [1.17, 7.47, 42.96], [-2.69, 5.51, 42.57], [-5.47, 11.98, 42.56], [-1.64, 7.99, 42.52], [1.29, 1.68, 42.52], [3.23, 5.6, 41.97], [-5.57, 6.06, 41.97], [-3.75, 7.41, 42.01], [1.88, 3.79, 42.02], [0.17, 1.32, 41.23], [-1.29, 9.12, 41.22], [0.45, 5.49, 41.2], [-5.47, 8.83, 41.19], [-7.31, 7.42, 40.74], [1.87, 7.33, 40.73], [-0.41, 2.86, 40.59], [-2.84, 9.68, 40.6], [-8.45, 9.39, 40.16], [-0.1, 8.49, 40.15], [-3.45, 7.2, 39.74], [2.09, 3.47, 39.75], [-2.18, 4.52, 39.42], [-4.47, 11.49, 39.39], [-4.59, 9.18, 39.21], [0.1, 4.61, 39.21], [1.46, 6.45, 38.74], [-6.42, 7.81, 38.75], [-2.76, 6.0, 38.69], [-5.99, 12.04, 38.69], [-8.13, 9.17, 37.93], [0.1, 8.14, 37.92], [-1.27, 6.4, 37.85], [-6.39, 10.55, 37.85], [3.67, 3.89, 37.4], [-3.88, 5.61, 37.4], [-0.08, 1.83, 37.4], [-1.79, 9.37, 37.39], [-4.4, 8.57, 36.96], [0.72, 4.42, 36.95], [2.45, 5.8, 36.87], [-5.77, 6.83, 36.88], [-2.91, 8.97, 36.11], [0.32, 2.94, 36.11], [-7.13, 8.52, 36.06], [0.74, 7.15, 36.05], [-1.09, 5.79, 35.59], [-5.78, 10.37, 35.59], [-3.5, 10.45, 35.37], [-1.2, 3.48, 35.41], [-2.23, 7.8, 35.04], [1.5, 2.29, 35.03], [2.76, 5.6, 34.63], [-5.6, 6.48, 34.63], [-5.24, 12.2, 34.29], [-2.9, 5.28, 34.26], [1.61, 7.6, 34.08], [-7.58, 7.66, 34.08], [-6.22, 9.5, 33.61], [-0.22, 6.24, 33.62], [3.44, 4.43, 33.56], [-4.42, 5.83, 33.56], [-1.93, 7.59, 32.8], [1.67, 1.94, 32.79], [-8.95, 9.45, 32.72], [-0.19, 8.98, 32.72], [-4.02, 6.94, 32.27], [2.33, 4.03, 32.27], [-3.14, 9.51, 32.27], [-0.22, 3.16, 32.26], [1.8, 6.99, 31.83], [-6.96, 7.47, 31.82], [-5.23, 8.85, 31.74], [0.43, 5.25, 31.75], [-1.34, 2.77, 30.98], [-2.74, 10.62, 30.98], [-0.93, 6.95, 30.92], [-6.94, 10.21, 30.92], [-8.77, 8.85, 30.46], [0.42, 8.79, 30.46], [-1.9, 4.3, 30.32], [-4.28, 11.17, 30.33], [-0.66, 1.57, 29.93], [-1.56, 9.93, 29.92], [-4.92, 8.64, 29.5], [0.64, 4.93, 29.5], [-3.71, 5.9, 29.04], [3.37, 3.73, 29.04], [-6.07, 10.62, 28.96], [-1.35, 6.08, 28.96], [0.1, 7.9, 28.46], [-7.88, 9.18, 28.46], [-4.24, 7.47, 28.43], [1.8, 4.25, 28.43], [-0.35, 1.28, 27.66], [-1.26, 9.62, 27.66], [-2.66, 7.85, 27.74], [1.43, 2.67, 27.74], [2.17, 5.31, 27.08], [-5.29, 7.1, 27.08], [-1.47, 3.22, 27.24], [-3.21, 10.75, 27.24], [-5.9, 9.97, 26.75], [-0.69, 5.92, 26.75], [1.03, 7.36, 26.55], [-7.34, 8.24, 26.55], [-4.34, 10.28, 25.99], [-1.01, 4.36, 25.99], [-8.47, 10.03, 25.79], [-0.76, 8.49, 25.79], [-2.46, 7.22, 25.57], [2.05, 2.48, 25.57], [-4.8, 11.86, 25.32], [-2.59, 4.82, 25.32], [-3.76, 8.95, 25.07], [0.33, 3.78, 25.07]], "largest_force_eV_per_A": 0.023}, "run_times": ["structure search with the learned potential PET-MAD and D3 (176 atoms): 521 s on 16 vCPUs (AMD EPYC).", "r²SCAN+rVV10 potentials and edges of a bulk crystal in our DFT code, 2 runs (2 to 32 atoms): 4 to 24 s each on 16 vCPUs (AMD EPYC, Intel Xeon).", "HSE06 band edges of a bulk crystal in our DFT code (2 atoms): 13 s on 16 vCPUs (Intel Xeon).", "HSE06 band edges of a bulk crystal in our DFT code (32 atoms): 8 s on 60 vCPUs (AMD EPYC).", "r²SCAN+rVV10 relaxation of a slab in our DFT code, 3 runs (48 to 176 atoms): 58 to 371 s each on 16 vCPUs (AMD EPYC, Intel Xeon).", "r²SCAN+rVV10 single point of a slab in our DFT code, 3 runs (48 to 176 atoms): 19 to 154 s each on 16 vCPUs (AMD EPYC, Intel Xeon)."]}